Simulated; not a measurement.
{"formula": "FrGdMnSe3", "space_group": "Cmcm", "property": "altermagnetism and spin splitting", "method": {"name": "r²SCAN+rVV10", "program": "dft", "known_error": "Its classing of a given order agreed with a second analysis for all 137 antiferromagnets in our tests, so it is as sure as the calculated order and structure."}, "notes": ["These values belong to the calculated collinear order, which may well not be the real one, and another order would have others.", "The values leave out spin–orbit coupling.", "The remaining notes are on the crystal's structure and ground state.", "Nearly all the compounds of Fr from which the hull is built are copies of like elements' compounds, so a missing competing phase is likelier than usual.", "Without a U, the gap in r²SCAN+rVV10 of a compound with moments on an open d shell can be several times too narrow.", "r²SCAN+rVV10 can choose the wrong magnetic order, or give one to a crystal that really has none."], "caution": "The crystal's structure or ground state is in some doubt; see the notes after the results.", "structure": {"cell": {"a": 4.213, "b": 16.066, "c": 11.123}, "sites": [["Fr", "4c", 0, 0.261, 0.25], ["Gd", "4a", 0, 0, 0], ["Mn", "4c", 0, 0.5408, 0.25], ["Se", "4c", 0, 0.9495, 0.25], ["Se", "8f", 0, 0.382, 0.5564]], "relaxed_in": "r²SCAN+rVV10", "starting_structure": "a guess, made by putting other elements into another crystal's structure, with its cell estimated from like compounds, by learned potentials and a fit to DFT's volumes"}, "values": {"is_altermagnet": false, "largest_spin_moment_within_a_sphere_μB": 6.99, "best_other_order_less_best_altermagnet_meV_per_magnetic_atom": -15}, "ground_state": {"method": "r²SCAN+rVV10", "program": "dft", "energy_above_hull_meV_per_atom": 0, "magnetic_order": "antiferromagnetic"}, "notes_on_the_results": {"notes": ["In the calculated order, Mn spins are opposed in all of the Mn–Mn pairs at 4.21 Å and in none at 5.71 Å. In the calculated order, Gd spins are opposed in all of the Gd–Gd pairs at 4.21 Å and in all at 5.56 Å. The real crystal's pattern can be another.", "It isn't an altermagnet, since a translation takes one spin's atoms to the other's, which makes the two spins' bands the same at every k-point. Of the orders that were searched, the best altermagnet lies 15 meV per Gd or Mn atom higher. That compares the best order of each sort on the structure and k-points of the search's rougher runs, and so leaves out what each gains by relaxing.", "The remaining notes are on the crystal's structure and ground state.", "In its magnetic order, a distortion shifts atoms by up to 0.01 Å, which is averaged out in the structure that is given."]}}